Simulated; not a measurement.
{"formula": "V6W5Al", "space_group": "Immm", "property": "orbital make-up of the electronic states", "method": {"name": "r²SCAN, with Löwdin's projections of the states", "program": "our DFT code", "known_error": "In our tests on 61 crystals, our DFT code and VASP agreed within 0.05 eV on a centre and 1 point on a share nine times in ten, but another choice of orbitals often changes a share by 10 to 60% of itself, and typically moves a centre by 0.1 eV, or by 0.3 for an early metal's d and 0.7 for a metal's p."}, "notes": ["Our DFT code projects the states on free atoms' orbitals, made orthogonal by Löwdin's method, and our own script averages over energy, so counts and shares are approximate.", "A shell's centre is the mean energy of the middle 80% of its filled states, over all its element's atoms, and its marks are the means around their 10% and 90% points. Its count includes its share of the bonds, so a formally empty shell has one too.", "Energies are from the Fermi level, and states are counted down to −17 eV. A shell may have gaps between its marks, so its centre is a mean and needn't be a level. Weight in a distant band can pull a mark far out, and the centre too.", "Densities of states are of both spins, and are converged to about 5%, except beside narrow peaks and in dips. Those at the Fermi level are averaged over about 0.1 eV, so beside a steep edge they take in its tail.", "The rest of the states lies in shells that aren't named, such as most elements' outer s, or in no orbital, as between the atoms. Most metals' empty p shells aren't projected on, so their neighbours' counts and shares take in part of that weight.", "These states are calculated without spin–orbit coupling, which would split W 5d."], "values": {"filled_shells": {"V 3d": {"electrons_per_atom": 3.9, "centre_eV": -1.7, "lower_mark_eV": -3.8, "upper_mark_eV": -0.4}, "W 5d": {"electrons_per_atom": 5.1, "centre_eV": -2.24, "lower_mark_eV": -4.1, "upper_mark_eV": -0.6}, "Al 3p": {"electrons_per_atom": 2.6, "centre_eV": -2.99, "lower_mark_eV": -5.5, "upper_mark_eV": -0.8}}, "states_at_the_fermi_level_per_eV_per_atom": 0.71, "mean_states_per_eV_per_atom_in_ranges_from_the_fermi_level": {"−1.5 to 0 eV": 1.21, "−0.3 to 0 eV": 0.92, "0 to 0.3 eV": 0.6, "0 to 1.5 eV": 0.59}, "shares_at_the_fermi_level_percent": {"V 3d": 55, "W 5d": 24, "Al 3p": 3, "the rest": 18}, "states_at_the_fermi_level_per_eV_per_atom_of_its_element": {"V 3d": 0.78, "W 5d": 0.41, "Al 3p": 0.26}}, "structure": {"cell": {"a": 4.312, "b": 6.13, "c": 13.065}, "sites": [["V", "4g", 0, 0.2414, 0], ["V", "8l", 0, 0.2537, 0.3317], ["W", "2b", 0, 0.5, 0.5], ["W", "4i", 0, 0, 0.1685], ["W", "4j", 0.5, 0, 0.3396], ["Al", "2c", 0.5, 0.5, 0]], "relaxed_in": "r²SCAN", "starting_structure": "a guess, made by putting other elements into another crystal's structure, and relaxing or resizing it with learned potentials"}, "ground_state": {"method": "r²SCAN", "program": "our DFT code", "energy_above_hull_meV_per_atom": 38, "magnetic_order": "none"}, "notes_on_the_results": {"notes": ["Within 1.5 eV of the Fermi level the density of states, per eV and atom and averaged over about 0.1 eV, is highest (1.38) at −0.85 eV. It stays above half of that from −2.48 to +0.03 eV, which reaches beyond those 1.5 eV. Within 1.5 eV of the Fermi level it is lowest (0.34) at +1.40 eV."]}, "run_times": {"this_property": ["Our DFT code, r²SCAN single point with density of states (12 atoms, 9×9×9 k-mesh, 16×16×16 k-mesh for the density of states): 63 s on 16 vCPUs (AMD EPYC)."]}}